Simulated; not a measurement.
{"formula": "Mg4B6O12S", "space_group": "I-43m", "property": "dielectric response", "method": {"name": "r²SCAN perturbation theory, at 0 K", "program": "dft", "known_error": "In our tests against measurements, in r²SCAN, electronic permittivities of main-group and closed-shell compounds were typically 4% too high (65 crystals), and static ones under 20 were 4% off (85, mostly measured at room temperature)."}, "notes": ["The indices and the reflectance, at normal incidence, hold well below the gap and above the vibrations, and the polarisability is by Clausius and Mossotti's relation.", "Tensors have x along a and y in the plane of a and b, and a Born tensor is that of the atom at its site's listed position, with a row for each direction of the field.", "The listed frequencies are harmonic, at Γ and transverse, with each degenerate set given once. Stability away from Γ wasn't calculated.", "The static permittivity is for a cell that keeps its shape, so it leaves out any part from a piezoelectric strain.", "The remaining notes are on the crystal's structure and ground state.", "The gap in r²SCAN is typically 20 to 30% too narrow, by our tests."], "values": {"static_permittivity": 7.7, "electronic_permittivity": 2.84, "ionic_permittivity": 4.86, "refractive_index": 1.69, "principal_refractive_indices": [1.686, 1.686, 1.686], "birefringence": 0.0, "reflectance_below_the_gap": 0.065, "electronic_polarisability_Å3_per_formula_unit": 20.6, "static_permittivity_tensor": [[7.7, 0, 0], [0, 7.7, 0], [0, 0, 7.7]], "electronic_permittivity_tensor": [[2.84, 0, 0], [0, 2.84, 0], [0, 0, 2.84]], "born_charges_e": [{"site": "Mg", "mean": 1.99, "tensor": [[1.99, 0.05, 0.05], [0.05, 1.99, 0.05], [0.05, 0.05, 1.99]]}, {"site": "B", "mean": 2.55, "tensor": [[2.56, 0, 0], [0, 2.54, 0.13], [0, -0.13, 2.54]]}, {"site": "O", "mean": -1.81, "tensor": [[-1.95, 0.7, 0.04], [0.7, -1.95, 0.04], [-0.02, -0.02, -1.54]]}, {"site": "S", "mean": -1.5}], "infrared_active_frequencies_cm-1": [160, 212, 326, 375, 487, 636, 713, 875, 1019, 1062], "permittivity_that_each_adds": [1.97, 0.2, 0.32, 0.37, 0.13, 0.1, 0.35, 1.29, 0.02, 0.12], "other_optical_frequencies_cm-1": [142, 294, 306, 329, 407, 421, 423, 490, 681, 688, 721, 802, 827, 848, 896, 1093, 1099], "highest_polar_longitudinal_frequency_cm-1": 1157}, "structure": {"cell": {"a": 7.682}, "sites": [["Mg", "8c", 0.1803, 0.1803, 0.1803], ["B", "12d", 0.25, 0.5, 0], ["O", "24g", 0.1451, 0.1451, 0.4303], ["S", "2a", 0, 0, 0]], "relaxed_in": "r²SCAN", "starting_structure": "a guess, made by putting other elements into another crystal's structure, and relaxing or resizing it with learned potentials"}, "ground_state": {"method": "r²SCAN", "program": "dft", "energy_above_hull_meV_per_atom": 0, "magnetic_order": "none"}, "notes_on_the_results": {"notes": ["Of the 4.86 that the ions add to the mean permittivity, 1.97 comes from the vibration at 160 cm⁻¹ (kinetic energy 67% O and 25% Mg) and 1.29 from that at 875 cm⁻¹ (52% O and 48% B). The polar vibrations' mean frequency, weighted by what each adds and taken over inverse squares, is 232 cm⁻¹.", "The lowest optical vibration's kinetic energy is 54% O and 39% Mg, and the highest one's 51% O and 48% B."]}, "run_times": {"this_property": ["r²SCAN DFPT Γ-point phonons, permittivity and Born charges with their ground state (23 atoms, 4×4×4 k-mesh, further k-points of its own for the field's response): 24 s on 16 vCPUs (AMD EPYC)."]}}